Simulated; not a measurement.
{"property": "binding of a point defect to a dislocation", "host": "W", "host_structure": "bcc", "dislocation": "1/2⟨111⟩ edge dislocation", "burgers_vector": "1/2⟨111⟩, 2.73 Å long", "line": "⟨112⟩", "glide_plane": "{110}", "defect": "Ir in place of W", "series": ["Substitutes for W, and its vacancy, at the 1/2⟨111⟩ edge dislocation in W, by defect", "Ir in place of W at the dislocations of W, by dislocation", "Substitutional Ir at the 1/2⟨111⟩ edge dislocation in bcc elements, by host"], "definition": "The defect's energy in the perfect crystal less that at its best place found at the core, each over the same cell without it, so that a positive value means attraction. The defect is defined by the atoms added and removed, and may take any shape.", "cell": "A periodic cell of 609 atoms, 7.7 Å long along the line, has two straight dislocations of opposite sign. Each lies 24 Å from the nearest other, and the cell was strained to cancel its mean normal stresses across the line, which leaves shear stresses of up to 0.2 GPa. One dislocation takes the defect.", "method": "Plane-wave PAW DFT in our DFT code, at 0 K, with no vibrations or spin–orbit coupling. Every run has a cutoff of 330 eV (the middle of its fade, and below the program's default for many elements), with our DFT code's larger frozen core for W, and Gaussian smearing of 0.25 eV. PBEsol relaxed the structures, at its own lattice. The values in r²SCAN and RPBE are single points on those, scaled to each one's own volume. Each supercell's energy follows our DFT code's search for lower electronic states, magnetic ones included. The reference is a perfect supercell of 216 atoms with the same length along the line. Forces are under 0.02 eV/Å, with the atoms over 11 Å across the line from the defect held, on a 1×1×2 k-mesh that is shifted by a quarter step. Half-shifted meshes of 2×2×8 and 3×3×8 in the two cells, run from the same moments with no new search, change PBEsol's binding by +0.01 eV, which is added to each method's value. They also decide between places within 0.08 eV.", "search": "At the core the learned potential PET-MAD made 48 relaxations, from unlike sites and from random leaps. DFT relaxed 6 structures: the lowest of those and some sites picked for their strain or bonding. The perfect crystal was searched likewise, with 1 in DFT.", "known_errors": "This kind of calculation narrowly missed its check against measurements. r²SCAN gave 9 of 13 bindings within a factor of 1.5 (median error 18%), while H in Al, N in Fe, O in Ta and Ag in Al were 36 to 70% too weak. Differences between like cases had 13 of 16 signs right, but a median error of 53%, where 50% was allowed. That covers only the hosts Al, Fe, Ni, Cu, Ag, Ta and W. In a test with embedded-atom potentials, this cell bound a vacancy 6% more strongly in W and 2% more strongly in Fe than a cell over twice as wide. In 5 DFT repeats, a line at least half as long again changed the binding by 0.015 eV (3%) on average. In 11 random cases, a search twice as wide and from another seed changed none by over 0.03 eV (3%). On nine bindings in Al, Cu, Mo and W, eight of them in smaller cells, r²SCAN in VASP differed by 0.012 eV (2%) on average, and by at most 0.035 eV (9%). On 27 in Al, Nb and Ta it differed by 0.029 eV (4%) on average, and most for Fe, whose moments differed too: by 0.12 eV (14%) in Ta, and by 0.23 eV in Nb, where our DFT code found no binding. In 58 tests of r²SCAN, PBEsol and RPBE on small cells, these settings gave forces within 0.5% of those at 600 eV with the default cores.", "binding_energy_eV": {"PBEsol": 1.48, "r²SCAN": 1.62, "RPBE": 1.46}, "agreement": "All find attraction. They span 0.16 eV, or 11% of their mean size.", "by_place": {"about": "PBEsol's binding at each unlike place that it relaxed, on the relaxations' mesh, plus the finer meshes' change of the best place's binding. So the other rows can be 0.1 eV off.", "columns": ["x from the core's middle (Å)", "y", "the clean site's volume (% over the crystal's)", "nearest atoms", "binding (eV)"], "rows": [[-0.2, -0.7, -2.8, "12 W at 2.50–3.02 Å", 1.48], [0.7, -0.7, -3.0, "12 W at 2.50–3.03 Å", 1.45], [-1.1, -0.7, -2.9, "12 W at 2.50–3.05 Å", 1.38], [0.8, 1.7, 16.7, "10 W at 2.60–3.03 Å", 0.84], [-0.2, -2.9, -5.0, "14 W at 2.63–3.13 Å", 0.31], [-4.7, -14.0, -0.1, "14 W at 2.75–3.13 Å", -0.02, "between the dislocations"]]}, "structures_in_PBEsol": {"about": "Of the main states. Atoms are given in Å from the guest, with z along the line, and at the core y normal to {110}. The crystal's nearest neighbours are 2.73 Å apart. A Löwdin charge depends on its basis, and suits only a comparison of the two places.", "clean_core": {"atoms_unlike_the_crystal's_by_common_neighbour_analysis_in_7.73_ang_of_line": {"other": 12}}, "at_the_core": {"ang_from_the_core's_middle": 0.7, "side": "the extra half-plane's (compressed)", "clean_site's_Voronoi_volume_percent_over_the_crystal's": -2.8, "nearest_atoms": "12 W at 2.50–3.02 Å", "ang_off_its_site": 0.09, "host_atoms_that_moved_over_0.3_bonds": 0, "Lowdin_charge_e": 0.3, "moment_added_to_the_cell_muB": 0.0, "atoms": ["Ir 0.00 0.00 0.00", "W 2.49 0.20 0.10", "W -2.49 0.22 -0.09", "W -0.88 -2.15 1.29", "W 0.87 -2.16 -1.29", "W -0.82 0.08 -2.65", "W 0.82 0.08 2.65", "W 0.67 2.39 1.29", "W -0.71 2.39 -1.28", "W 1.65 0.12 -2.45", "W -1.65 0.13 2.46", "W -1.73 -2.10 -1.29", "W 1.73 -2.11 1.30", "W 2.77 2.51 -1.24", "W -2.79 2.52 1.25"]}, "in_the_perfect_crystal": {"nearest_atoms": "14 W at 2.76–3.12 Å", "ang_off_its_site": 0.0, "host_atoms_that_moved_over_0.3_bonds": 0, "Lowdin_charge_e": 0.3, "moment_added_to_the_cell_muB": 0.0, "atoms": ["Ir 0.00 0.00 0.00", "W 0.92 -2.25 -1.30", "W 2.76 0.00 0.00", "W -0.92 2.25 1.30", "W -0.92 -2.25 1.30", "W 0.92 0.00 2.60", "W -2.76 0.00 -0.01", "W 0.92 2.26 -1.31", "W -0.92 0.00 -2.61", "W -1.80 0.00 2.53", "W 1.80 0.01 -2.53", "W 1.80 -2.20 1.27", "W -1.80 -2.20 -1.28", "W 1.80 2.21 1.27", "W -1.80 2.21 -1.28"]}}, "run_times": ["PBEsol relaxation of the host alone in the dipole's cell, with a search for lower electronic states, in our DFT code (609 atoms): 160 s on one H200.", "a search of a defect's sites and shapes, with the learned potential PET-MAD, 2 runs (216 to 609 atoms): 51 to 278 s each on 16 vCPUs (AMD EPYC, Intel Xeon).", "PBEsol relaxation of the defect in the dipole's cell, with a search for lower electronic states, in our DFT code, 6 runs (609 atoms): 126 to 133 s each on one H100.", "PBEsol single point of the host alone in the dipole's cell, on a finer mesh, in our DFT code (609 atoms): 91 s on one H200.", "PBEsol single point of the defect in the dipole's cell, on a finer mesh, in our DFT code, 2 runs (609 atoms): 91 to 94 s each on one H100.", "r²SCAN single point of the defect in the dipole's cell, with a search for lower electronic states, in our DFT code (609 atoms): 194 s on one H100.", "r²SCAN single point of the host alone in the dipole's cell, with a search for lower electronic states, in our DFT code (609 atoms): 192 s on one H200.", "RPBE single point of the defect in the dipole's cell, with a search for lower electronic states, in our DFT code (609 atoms): 110 s on one H100.", "RPBE single point of the host alone in the dipole's cell, with a search for lower electronic states, in our DFT code (609 atoms): 109 s on one H200.", "PBEsol relaxation of the host alone in the perfect supercell, with a search for lower electronic states, in our DFT code (216 atoms): 879 s on 8 vCPUs (AMD EPYC).", "PBEsol relaxation of the defect in the perfect supercell, with a search for lower electronic states, in our DFT code (216 atoms): 764 s on 8 vCPUs (AMD EPYC).", "PBEsol single point of the host alone in the perfect supercell, on a finer mesh, in our DFT code (216 atoms): 26 s on one H200.", "PBEsol single point of the defect in the perfect supercell, on a finer mesh, in our DFT code (216 atoms): 23 s on one H100.", "r²SCAN single point of the defect in the perfect supercell, with a search for lower electronic states, in our DFT code (216 atoms): 1,624 s on 8 vCPUs (AMD EPYC).", "r²SCAN single point of the host alone in the perfect supercell, with a search for lower electronic states, in our DFT code (216 atoms): 1,447 s on 8 vCPUs (AMD EPYC).", "RPBE single point of the defect in the perfect supercell, with a search for lower electronic states, in our DFT code (216 atoms): 934 s on 8 vCPUs (AMD EPYC).", "RPBE single point of the host alone in the perfect supercell, with a search for lower electronic states, in our DFT code (216 atoms): 934 s on 8 vCPUs (AMD EPYC)."]}